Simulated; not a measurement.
{"property": "how strain changes a point defect's energies", "host": "monoclinic HfO2", "formula": "HfO2", "defect": "Zr on a site of Hf", "symbol": "Zr_Hf", "method": "Plane-wave PAW DFT, in a supercell of 144 sites with one k-point away from Γ, Gaussian smearing of 0.01 eV and no symmetry, at 0 K and without vibrations, dispersion or spin–orbit coupling. Each charge starts from its own lowest site, structure and spin, which a search of many sites, rebonded shapes and random moves had found in r²SCAN and HSE06, without strain and with an older build. HSE06 relaxed the atoms to 0.005 eV/Å without strain, and to 0.01 at each strain of the series. DD-r²SCAN and r²SCAN each moved the atoms again, without strain. Each method has its own lattice and elastic constants, and its cutoff's middle is 510 eV in HSE06, 570 eV in DD-r²SCAN and 570 eV in r²SCAN. DD-r²SCAN is a dielectric-dependent global hybrid on r²SCAN, whose 22.0% of exact exchange is the inverse of r²SCAN's optical permittivity. Each relaxed cell was searched for lower electronic states, with an open shell's net spin held. A strained one starts from the unstrained structure and magnetic order, so another form may come lower under strain. Dipoles come from the stress less the perfect supercell's, averaged over the defect's own symmetry. Charged formation energies have Kumagai and Oba's correction, with r²SCAN's static permittivity and its slope in the strain. Their dipoles take the band edge's own slope, in place of the program's estimated offset.", "known_error": "Against measurements, and as a share of their mean size, HSE06 missed the volumes of 12 dopants in Si, Ge, GaAs and diamond by 20% on average, the pressure shifts of 16 levels in Si, Ge, GaAs and InP by 19%, and the traceless dipoles of 6 defects in Si and diamond by 26%, with every clear sign right. Most of those levels' shifts are largely the band's own. No other host was checked, and so no oxide or nitride.", "definitions": "Strain and stress are positive in tension. The conventional cell's a lies along x and its b in the plane of x and y, and tensors are listed as xx, yy, zz, yz, xz and xy. The elastic dipole is minus the formation energy's slope in the strain, with the atoms' chemical potentials fixed. The relaxation volume is that energy's slope in the pressure, where 1 Å³ is 6.24 meV/GPa. It's the crystal's change of volume at a fixed number of sites. An atom's listed neighbours are only its nearest, and may leave out bonds that are over about a tenth longer. A charged defect's values depend on where its electrons go, and have the Fermi level tied to the valence band's top unless they name the conduction band. Where a strain splits either edge, dipoles and slopes take its mean, while the series takes the highest valence state and the lowest conduction one. Under biaxial strain the crystal is a film on the named plane with a free face, and under uniaxial stress a bar along the named direction with free sides, both by linear elasticity. The values hold only for the printed form and its copies under the host's symmetry. Any form on an unlike site or along an unlike bond wasn't strained, though it can lie close in energy and have slopes of the other sign.", "notes": ["All the methods share a supercell and k-point that needn't have the host's symmetry. Where an unpaired electron has nearly equal orbitals to choose from, that can pick one or turn the dipole."], "host_crystal": {"space_group": "P2_1/c", "a_b_c_Å": {"HSE06": [5.127, 5.174, 5.302], "DD-r²SCAN": [5.102, 5.164, 5.274], "r²SCAN": [5.113, 5.182, 5.295]}, "β_in_HSE06_degrees": 99.6, "volume_per_atom_Å3": {"HSE06": 11.56, "DD-r²SCAN": 11.42, "r²SCAN": 11.53}, "bulk_modulus_GPa": {"HSE06": 209, "DD-r²SCAN": 202, "r²SCAN": 195}, "elastic_constants_in_HSE06_GPa": {"C11": 358, "C12": 180, "C13": 107, "C15": 45, "C22": 421, "C23": 174, "C25": -9, "C33": 305, "C35": 2, "C44": 97, "C46": -11, "C55": 101, "C66": 141}, "band_gap_eV": {"HSE06": 5.72, "DD-r²SCAN": 6.59, "r²SCAN": 4.59}, "gap_under_pressure_meV_per_GPa": {"HSE06": 0.4, "DD-r²SCAN": 7.8, "r²SCAN": 5.4}, "dipole_to_add_per_unit_charge_for_the_conduction_band_in_HSE06_eV": [0.9, 1.7, -2.1, 0.0, -2.7, 0.0]}, "states": [{"charge": 0, "net_spin_μB": 0, "structure_in_HSE06": {"point_group_within_0.1_Å": "1", "in_words": "One Zr has 7 O at 2.04 to 2.26 Å, and lies on a site of Hf, which in the perfect crystal has 7 neighbours at a mean 2.15 Å.", "nearest_atoms_Å": ["Zr 0.00 0.00 0.00", "O 1.18 -1.50 -0.73", "O 1.71 1.10 0.30", "O -0.67 1.48 -1.41", "O 0.74 -0.67 1.89", "O -1.58 -1.12 0.98", "O -1.14 -1.04 -1.64", "O -1.11 1.55 1.21"]}, "Bader_charges_and_volumes_in_HSE06": "Zr +2.73 e and 9.8 Å³; the perfect host's Hf +2.77 e and 9.8 Å³; the perfect host's O -1.39 e and 12.5 Å³", "elastic_dipole_eV": {"HSE06": [0.5, 0.8, 0.3, 0.1, 0.1, -0.1], "DD-r²SCAN": [0.9, 1.1, 0.7, 0.1, 0.1, -0.1], "r²SCAN": [1.1, 1.3, 0.9, 0.1, 0.1, -0.2]}, "relaxation_volume_Å3": {"HSE06": 0.3, "DD-r²SCAN": 0.6, "r²SCAN": 0.8}, "slopes_of_the_formation_energy": {"meV_per_%_of_biaxial_strain": {"(0 0 1)": {"HSE06": -10, "DD-r²SCAN": -13, "r²SCAN": -15}}, "meV_per_%_of_strain_under_uniaxial_stress": {"[1 0 0]": {"HSE06": -1, "DD-r²SCAN": -3, "r²SCAN": -4}}}}, {"charge": -1, "net_spin_μB": 1, "structure_in_HSE06": {"point_group_within_0.04_Å": "1", "in_words": "One Zr has 7 O at 2.10 to 2.30 Å, and lies on a site of Hf, which in the perfect crystal has 7 neighbours at a mean 2.15 Å. The largest moments, in μB, are 0.47 on Zr.", "nearest_atoms_Å": ["Zr 0.00 0.00 0.00", "O 1.30 -1.43 -0.83", "O 0.77 -0.59 1.89", "O 1.79 1.13 0.26", "O -0.64 1.54 -1.48", "O -1.69 -1.05 1.03", "O -1.11 -1.00 -1.70", "O -1.08 1.65 1.18"]}, "Bader_charges_and_volumes_in_HSE06": "Zr +2.40 e and 11.2 Å³", "elastic_dipole_eV": {"HSE06": [6.5, 1.8, 2.0, 1.0, -2.5, -2.2], "DD-r²SCAN": [8.0, 2.2, 4.1, 1.0, -2.6, -2.5], "r²SCAN": [6.2, 2.4, 2.7, 0.6, -2.6, -1.5]}, "relaxation_volume_Å3": {"HSE06": 3.2, "DD-r²SCAN": 5.0, "r²SCAN": 3.9}, "relaxation_volume_with_the_Fermi_level_at_the_conduction_band_Å3": {"HSE06": 3.2, "DD-r²SCAN": 3.7, "r²SCAN": 3.0}, "slopes_of_the_formation_energy": {"meV_per_%_of_biaxial_strain": {"(0 0 1)": {"HSE06": -74, "DD-r²SCAN": -70, "r²SCAN": -68}}, "meV_per_%_of_strain_under_uniaxial_stress": {"[1 0 0]": {"HSE06": -68, "DD-r²SCAN": -81, "r²SCAN": -64}}}}], "levels": [{"transition": "(0/-1)", "notes": ["In r²SCAN it lies outside the gap."], "above_the_valence_band_eV": {"HSE06": 5.58, "DD-r²SCAN": 6.12, "r²SCAN": 4.71}, "growth_of_its_distance_from_the_valence_band_meV_per_GPa": {"HSE06": 18, "DD-r²SCAN": 27, "r²SCAN": 19}, "growth_of_its_distance_from_the_conduction_band_meV_per_GPa": {"HSE06": -18, "DD-r²SCAN": -19, "r²SCAN": -14}}], "agreement_of_the_methods": "Each of the defect's volumes and slopes has 3 methods. Of the 8 that aren't close to zero, they agree on every sign, and their range is a median 31% of the largest size. They agree on the order of the charges' volumes.", "series_in_HSE06": {"hydrostatic_pressure": {"volume_change_%": [-1.5, 0.0, 1.5], "pressure_GPa": [3.05, 0.0, -3.16], "band_gap_eV": [5.732, 5.718, 5.723], "charge_0": {"change_in_formation_energy_meV": [8, 0, -9], "mean_distance_from_Zr_to_its_7_nearest_O_Å": [2.144, 2.153, 2.163]}, "charge_-1": {"change_in_formation_energy_meV": [75, 0, -56], "mean_distance_from_Zr_to_its_7_nearest_O_Å": [2.189, 2.2, 2.212]}, "(0/-1)_above_the_valence_band_eV": [5.643, 5.577, 5.529]}, "biaxial_strain_on_(0 0 1)": {"strain_%": [-2.0, -1.0, 0.0, 1.0, 2.0], "stress_GPa": [-8.91, -4.41, 0.0, 4.24, 8.28], "volume_change_per_unit_strain": 1.08, "band_gap_eV": [5.882, 5.782, 5.718, 5.67, 5.63], "rise_of_the_valence_top_beyond_its_mean_slope_meV": [-37, -8, 0, -7, -28], "charge_0": {"change_in_formation_energy_meV": [16, 8, 0, -9, -18], "mean_distance_from_Zr_to_its_7_nearest_O_Å": [2.139, 2.146, 2.153, 2.16, 2.168]}, "charge_-1": {"change_in_formation_energy_meV": [163, 77, 0, -70, -136], "mean_distance_from_Zr_to_its_7_nearest_O_Å": [2.182, 2.191, 2.2, 2.21, 2.22]}, "(0/-1)_above_the_valence_band_eV": [5.724, 5.645, 5.577, 5.515, 5.459]}, "uniaxial_stress_along_[1 0 0]": {"strain_%": [-1.0, 0.0, 1.0], "stress_GPa": [-2.48, 0.0, 2.59], "volume_change_per_unit_strain": 0.49, "band_gap_eV": [5.737, 5.718, 5.7], "charge_0": {"change_in_formation_energy_meV": [2, 0, -3], "mean_distance_from_Zr_to_its_7_nearest_O_Å": [2.151, 2.153, 2.155]}, "charge_-1": {"change_in_formation_energy_meV": [68, 0, -67], "mean_distance_from_Zr_to_its_7_nearest_O_Å": [2.197, 2.2, 2.203]}, "(0/-1)_above_the_valence_band_eV": [5.642, 5.577, 5.512]}}, "run_times": ["HSE06 relaxation and search for lower states of the perfect supercell, in the DFT code (144 atoms): 42 s on one H200.", "HSE06 relaxation and search for lower states, in the DFT code, 2 runs (144 atoms): 42 to 57 s each on one H200.", "HSE06 relaxations and searches for lower states under strain of the perfect supercell, in the DFT code, 2 runs (144 atoms): 76 to 92 s each on one H200.", "HSE06 relaxations and searches for lower states under strain of the perfect supercell, in the DFT code (144 atoms): 138 s on one H100.", "HSE06 relaxations and searches for lower states under strain, in the DFT code, 2 runs (144 atoms): 270 to 313 s each on one H200.", "DD-r²SCAN relaxation and search for lower states of the perfect supercell, in the DFT code (144 atoms): 56 s on one H200.", "DD-r²SCAN relaxation and search for lower states, in the DFT code, 2 runs (144 atoms): 62 to 66 s each on one H200.", "r²SCAN relaxation and search for lower states of the perfect supercell, in the DFT code (144 atoms): 178 s on 16 vCPUs (AMD EPYC).", "r²SCAN relaxation and search for lower states, in the DFT code, 2 runs (144 atoms): 130 to 473 s each on 16 vCPUs (AMD EPYC, Intel Xeon)."]}